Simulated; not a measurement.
{"title": "Ordered monolayers of R–NH₂ (R = dodecyl) on bare monoclinic ZrO₂(001)", "method": "Plane-wave PAW DFT in VASP 6.6.1, at 0 K with no vibrations. rev-vdW-DF2 relaxed the structures, and r²SCAN+rVV10, optB88-vdW and BEEF-vdW are single points on those. The three vdW-DFs use VASP's recommended PAW datasets at 500 eV, and r²SCAN+rVV10 harder ones at 600 eV. The single points have real-space projectors, a dipole correction and on a metal a finer mesh of k-points than the relaxations. Smearing is Gaussian, of 0.15 eV on a metal and otherwise 0.03, and energies are extrapolated to none. At each density, rigid molecules with extended chains were packed from random starts, the learned potential PET-MAD-S with D3 relaxed and varied the best of those, and DFT relaxed the lowest few. The free molecule is the lowest of up to four conformers, with its chain extended. A second search on the potential began from the lowest arrangements of the heads and their protons that it had found with ethyl tails.", "known_errors": "This kind of calculation missed our marks against measured monolayers, each of which was compared at its measured density, or else at the one with the lowest energy per molecule. For 33 layers the change of work function was off by 0.5 to 0.6 eV (69 to 87%, by the functional), mostly too negative, which is about as poor as guessing one value. Only 8 of those were measured from a clean face, and there rev-vdW-DF2 was off by 0.4 eV (56%). The tilts of 22 were off by 23° (109%), mostly too large. The thicknesses of 13 were off by 18%, and the densities of 18 by 19%, both mostly too small. The energies are unchecked. A second, harder search of 55 random layers found a packing over 0.1 eV lower for 3 of them, by up to 0.3 eV (16%). It moved their changes of work function, which depend strongly on the packing, by about 0.14 eV (12%) on average, and by up to 1.6 eV. Finer k-points moved 16 layers' energies by at most 0.02 eV (0.3% on average). The layer is a perfect crystal with at most three molecules in its cell, on a flat face. So small a cell can space the heads unevenly, which overstates a layer's crowding. A real layer has disordered chains, domains and pinholes, and may rebuild the face, as thiolates do on Cu, Ag and Au by binding adatoms. The search started from the stated form of the head, with acidic protons free to move, so another form may be lower. No barrier to forming the layer, or to its falling apart, was calculated. The energies leave out the entropy that a gas loses on binding, and any solvent, so they don't by themselves say which density forms. ", "face": {"name": "bare monoclinic ZrO₂(001)", "made": "The slab was cut from the bulk crystal, with 4 trilayers, of which the lowest is held. Its back is bare and relaxed. It keeps the lattice constants of r²SCAN+rVV10, and was relaxed again in each layer's own cell.", "reference": "In some cells the clean face takes another form, which in rev-vdW-DF2 lowers its energy by 0.14 eV per nm², and changes its work function by +0.34 eV. The energies and changes of work function all count from that form, whose gain per area and vacuum level are from runs in one such cell."}, "molecule": {"formula": "C₁₂H₂₇N", "smiles": "NCCCCCCCCCCCC", "R": "dodecyl"}, "equation": "R–NH₂ → RNH₂*", "notation": "* marks what is on the face, and a negative energy is downhill from the clean face and the gas. A tilt is from the face's normal, and the thickness runs from the clean face's highest atom to each molecule's highest, both other than H, and is averaged over the cell's molecules. The change of work function is that of the vacuum level over the face, against that under the slab. It leaves out band bending.", "layers": [{"molecules_per_nm²": 3.73, "area_per_molecule_Å²": 26.8, "molecules_in_the_cell": 1, "k_points": "3×3", "energy_of_the_equation_per_molecule_eV": {"rev-vdW-DF2": -2.32, "r²SCAN+rVV10": -2.42, "optB88-vdW": -2.83, "BEEF-vdW": -1.86}, "energy_per_area_in_rev-vdW-DF2_eV_per_nm²": -8.6, "change_of_work_function_eV": {"rev-vdW-DF2": -2.66, "r²SCAN+rVV10": -2.71, "optB88-vdW": -2.67, "BEEF-vdW": -2.67}, "tilt_of_each_tail_degrees": [49], "thickness_Å": 11.1, "gauche_bonds_within_the_cell's_tails": 0, "each_molecule's_bonds_to_the_face_Å": ["N–Zr 2.40"], "packings_relaxed_with_the_potential": 236, "DFT's_other_packings_above_it_eV_per_molecule": [0.05, 0.12]}, {"molecules_per_nm²": 2.48, "area_per_molecule_Å²": 40.2, "molecules_in_the_cell": 2, "k_points": "2×3", "energy_of_the_equation_per_molecule_eV": {"rev-vdW-DF2": -2.36, "r²SCAN+rVV10": -2.46, "optB88-vdW": -2.82, "BEEF-vdW": -1.91}, "energy_per_area_in_rev-vdW-DF2_eV_per_nm²": -5.9, "change_of_work_function_eV": {"rev-vdW-DF2": -1.8, "r²SCAN+rVV10": -1.83, "optB88-vdW": -1.81, "BEEF-vdW": -1.8}, "tilt_of_each_tail_degrees": [64, 63], "thickness_Å": 8.5, "gauche_bonds_within_the_cell's_tails": 0, "each_molecule's_bonds_to_the_face_Å": ["N–Zr 2.34", "N–Zr 2.38"], "packings_relaxed_with_the_potential": 239, "DFT's_other_packings_above_it_eV_per_molecule": [0.18, 0.23], "notes_on_the_results": {"doubts": ["One of the face's O has moved by 1.7 Å under the layer, and the values include that change of the face."]}}], "between_the_densities": {"molecules_per_nm²_with_the_lowest_energy_per_molecule": {"rev-vdW-DF2": 2.48, "r²SCAN+rVV10": 2.48, "optB88-vdW": 3.73, "BEEF-vdW": 2.48}, "one_density_is_within_0.05_eV_of_the_lowest_in_every_method": true, "energy_of_each_added_molecule_eV": {"from 2.48 to 3.73 per nm²": {"rev-vdW-DF2": -2.2, "r²SCAN+rVV10": -2.3, "optB88-vdW": -2.9, "BEEF-vdW": -1.7}}, "note": "An added molecule's energy is a small difference between two layers, which magnifies their errors several times."}, "structure_of_one_layer": {"molecules_per_nm²": 3.73, "cell_Å": [[5.128, 0.0, 0.0], [0.0, 5.232, 0.0], [0.0, 0.0, 48.0]], "atoms_Å": ["O 4.07 3.73 1.00 held", "O 1.31 1.07 1.24 held", "Zr 2.83 5.00 1.90 held", "Zr 0.12 2.43 2.08 held", "O 1.55 3.73 2.69 held", "O 3.70 1.30 2.99 held", "O 3.97 3.99 3.60", "O 0.92 1.59 4.00", "Zr 2.51 2.83 4.51", "Zr 4.82 0.22 4.84", "O 1.27 4.21 5.32", "O 3.25 1.31 5.78", "O 3.65 3.87 6.24", "O 0.49 0.98 6.71", "Zr 2.11 4.99 7.17", "Zr 4.37 2.37 7.53", "O 0.89 3.57 7.95", "O 2.86 1.24 8.46", "O 3.27 3.93 8.96", "O 0.13 1.55 9.41", "Zr 1.66 2.80 9.84", "Zr 4.01 0.21 10.20", "O 0.61 4.27 10.69", "O 2.83 1.67 11.08", "N 3.37 4.34 12.24", "C 4.33 4.38 13.36", "C 4.84 5.78 13.70", "C 5.81 5.72 14.88", "C 6.37 7.07 15.33", "C 7.33 6.93 16.51", "C 7.85 8.26 17.05", "C 8.84 8.10 18.21", "C 9.38 9.42 18.74", "C 10.36 9.25 19.91", "C 10.91 10.58 20.43", "C 11.88 10.41 21.61", "C 12.42 11.74 22.13", "H 3.19 3.34 12.02", "H 2.48 4.78 12.49", "H 3.89 3.92 14.26", "H 5.19 3.75 13.05", "H 5.35 6.22 12.82", "H 3.99 6.45 13.93", "H 5.31 5.23 15.74", "H 6.65 5.04 14.62", "H 6.88 7.56 14.48", "H 5.53 7.74 15.61", "H 8.19 6.29 16.21", "H 6.82 6.38 17.33", "H 7.00 8.89 17.37", "H 8.35 8.83 16.23", "H 8.34 7.54 19.03", "H 9.68 7.46 17.88", "H 8.54 10.07 19.05", "H 9.88 9.97 17.92", "H 9.85 8.71 20.73", "H 11.19 8.60 19.59", "H 10.07 11.23 20.74", "H 11.42 11.11 19.61", "H 11.36 9.87 22.42", "H 12.72 9.76 21.30", "H 11.60 12.39 22.48", "H 13.12 11.60 22.96", "H 12.95 12.29 21.33"]}, "run_times": ["rev-vdW-DF2 relaxation of a molecule in VASP, with the learned potential PET-MAD-S choosing the steps, 2 runs (40 atoms): 335 to 375 s each on 32 vCPUs (AMD EPYC).", "single points of a molecule in VASP, in rev-vdW-DF2, optB88-vdW, BEEF-vdW (40 atoms): 439 s on 32 vCPUs (AMD EPYC).", "single points of a molecule in VASP, in r²SCAN+rVV10 (40 atoms): 391 s on 32 vCPUs (AMD EPYC).", "search over packings with the learned potential PET-MAD-S and D3, 6 runs (34 to 64 atoms): 137 to 389 s each on 16 vCPUs (AMD EPYC, Intel Xeon).", "rev-vdW-DF2 relaxation in VASP, with the learned potential PET-MAD-S choosing the steps, 8 runs (64 to 152 atoms): 386 to 2,296 s each on 32 vCPUs (AMD EPYC, Intel Xeon).", "rev-vdW-DF2 relaxation in VASP, with the learned potential PET-MAD-S choosing the steps, 2 runs (24 atoms): 401 to 415 s each on 16 vCPUs (AMD EPYC).", "single points in VASP, in rev-vdW-DF2, optB88-vdW, BEEF-vdW, 3 runs (64 to 152 atoms): 270 to 1,822 s each on 32 vCPUs (AMD EPYC, Intel Xeon).", "single points in VASP, in r²SCAN+rVV10, 4 runs (24 to 152 atoms): 291 to 3,937 s each on 32 vCPUs (AMD EPYC, Intel Xeon).", "single points in VASP, in rev-vdW-DF2, with spin, 2 runs (64 to 152 atoms): 225 to 1,496 s each on 32 vCPUs (AMD EPYC).", "single points in VASP, in rev-vdW-DF2, optB88-vdW, BEEF-vdW (24 atoms): 414 s on 16 vCPUs (AMD EPYC).", "search over packings with the learned potential PET-MAD-S and D3, 7 runs (92 to 152 atoms): 364 to 871 s each on 32 vCPUs (AMD EPYC, Intel Xeon)."]}